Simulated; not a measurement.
{"property": "cleavage with guests", "host": "Si", "host_structure": "diamond-cubic", "plane": "(1 1 1)", "guest": "He between sites", "coverage": "1.95 per nm², which is 1 in 4 of the plane's own cells", "series": ["The cleavage of diamond-cubic Si on (1 1 1), with guests between sites, 1 in 4 cells", "The cleavage of diamond-cubic Si on (1 1 1), with He between sites"], "definition": "The guests lie in an ordered sheet at the cut. The work of separation is the energy to part the crystal at a cut, per unit area, and so is the sum of the two new faces' energies. The rigid one moves the two sides apart with no atom relaxed, and the traction is its slope with the opening. The relaxed work's change for each guest is the guest's energy on the new face less that in the crystal, which is the segregation energy in Rice and Wang's theory of embrittlement. A negative one weakens the crystal. The number of guests is fixed, as in a fast fracture, and every cell is neutral. The relaxed work takes them from their lowest form in the crystal to their lowest on a face, and the rigid one parts the crystal as it has relaxed around them. The rigid values are those of one cut. The cut one layer further along, or one that leaves the guests on the other half, can be weaker. Other defects of the same atoms in the crystal, such as a guest on a host atom's site, with that atom pushed out, weren't searched, and may be lower. The z axis is the plane's normal, so a slab's upper face is (1 1 1).", "method": "r²SCAN in VASP 6.6.1 (a patched build), on 48 sites that are 18.8 Å thick, in a cell of 7.69 × 7.69 Å at 60°, with about 12.5 Å of vacuum once they're apart. The learned potential PET-MAD ranked the plane's cuts, of which r²SCAN's lowest was taken, and searched the clean faces for a reconstruction in this cell. It then relaxed the guest from a grid over the faces and from just under them, and from the crystal's empty spheres and bonds near the cut, in 253 relaxations. r²SCAN relaxed the lowest forms, and every value and structure here is DFT's. In the crystal the plane's lattice and the cell's lean were held, and its height relaxed on the coarser mesh, so the traction at no opening isn't quite zero. Moments were tried with the guest on a face. Proposed forms in which a layer peels off, or a whole dense plane of a clean face slides onto other sites, were left out, since in a metastable crystal they begin another phase. The slab's middle, with 16 of its atoms, was held as in the crystal. The rest was relaxed on 9 k-points, and the energy is on 25 k-points, with Gaussian smearing of 0.1 eV and, where its faces differ, a dipole correction. A relaxation had that only if the slab has a gap and its two vacuum levels differ by over 1 eV. The closed cell has the same points in the plane, and its cut was opened by lengthening its third vector, with fewer points along that as it opens. All values are from plane waves to 600 eV and the PAW datasets Si and He_GW. Stresses were corrected for the basis's Pulay stress. Moments, parallel on each face, were tried on the atoms that lose bonds, in the rigid cut and in any low slab with a gap under 0.6 eV. A magnetic state is given if it's over 4 meV lower, so where moments are just setting in, a traction can be too high by a few per cent of the peak. PBEsol and r²SCAN+rVV10 repeated the key energies, and the traction at r²SCAN's peak, as single points on its structures, strained to their own lattices, but for r²SCAN+rVV10, which is on r²SCAN's. HSE06 repeated the relaxed work on the unstrained structures and 4 k-points, with r²SCAN's change to the finer mesh added. The other functionals had the starting moments of r²SCAN's magnetic states, and tried no others. Bader's charges are from critic2. Its grid moves them by up to 0.07 e among the perfect crystal's like atoms, whose mean is given. In Si's buckled faces they make the raised atoms positive, though those are usually held to take the electrons, so they aren't a measure of how the dangling bonds are filled. Neighbours are listed out to 2.87 Å, or to 1.22 times the nearest one's distance if that is more, and gaps are those on the k-mesh. There is no spin–orbit coupling, zero-point motion or temperature.", "known_errors": "Values of this sort haven't been checked against measurements. In a few tests, a finer k-mesh, a thicker slab or single points in a second code, our DFT code, moved a guest's change in the relaxed work by about 0.01 eV, or under 1% of its cell's work. A harder search of 9 random cases moved none by over 0.01 eV. Those forms are included, but a face, or a guest on a site, may have a lower one too. The changes in the rigid work and the traction depend far more on the guest's form, and on how it lies to the cut: with N in AlN, two equally low forms give the first as 0.0 and −1.0 eV. ", "doubts": ["Some of these results are doubtful; see the notes after them."], "change_in_the_relaxed_work_eV_per_guest": {"r2SCAN": -1.18, "PBEsol": -1.03, "r2SCAN+rVV10": -1.12, "HSE06": -1.14}, "agreement_on_that_change": "The methods agree on the sign. They span 0.15 eV, or 13% of their mean size.", "change_in_the_relaxed_work_percent": {"r2SCAN": -12.2, "PBEsol": -11.3, "r2SCAN+rVV10": -10.6, "HSE06": -11.7}, "change_in_the_rigid_work_eV_per_guest": {"r2SCAN": -0.6, "PBEsol": -0.52, "r2SCAN+rVV10": -0.57}, "change_in_the_peak_traction_percent": {"r2SCAN": -4.3, "PBEsol": -4.2, "r2SCAN+rVV10": -4.1}, "agreement_on_the_traction's_change": "The methods agree on the sign. They span 0.2 percentage points, or 5% of their mean size.", "relaxed_work_of_separation_J_per_m2": {"with_guests": {"r2SCAN": 2.66, "PBEsol": 2.51, "r2SCAN+rVV10": 2.95, "HSE06": 2.7}, "clean": {"r2SCAN": 3.03, "PBEsol": 2.84, "r2SCAN+rVV10": 3.3, "HSE06": 3.06}}, "peak_traction_GPa": {"with_guests": {"r2SCAN": 21.3, "PBEsol": 20.5, "r2SCAN+rVV10": 21.8}, "clean": {"r2SCAN": 22.2, "PBEsol": 21.4, "r2SCAN+rVV10": 22.7}}, "cut": {"bonds_broken_in_the_cell": "4 Si–Si of 2.36 Å", "outermost_atoms": "4 Si on both faces", "gap_between_its_atomic_planes_ang": 2.36}, "perfect_crystal_r2SCAN": {"space_group": "Fd-3m (227)", "conventional_cell_to_which_the_indices_refer": {"a_ang": 5.44}, "gap_eV": 0.8, "atoms": [{"element": "Si", "neighbours_ang": "4 Si at 2.356", "bader_charge_e": 0.0}]}, "guest_in_the_crystal_r2SCAN": {"distance_from_the_cut's_middle_ang": 0.38, "neighbours_ang": "4 Si at 2.396, 3 Si at 2.727, 3 Si at 2.741", "bader_charge_e": -0.09, "expansion_along_the_normal_ang": 0.04, "gap_eV": 0.83, "starts_on_the_coarser_mesh": [{"start": "one of the search's", "ended": "as the one given"}, {"start": "a shake of the best", "energy_eV": 0.0}], "structure": {"cell_ang": [[7.693, 0.0, 0.0], [3.847, 6.663, 0.0], [0.0, 0.0, 18.883]], "atoms_ang": ["Si 1.882 1.149 1.206", "Si 3.833 2.251 1.989", "Si 3.833 2.246 4.345", "Si 5.754 3.355 5.137", "Si 5.756 3.354 7.492", "Si 7.680 4.465 8.276", "Si 7.680 4.464 10.632", "Si 9.605 5.574 11.415", "Si 9.607 5.572 13.769", "Si 11.526 6.685 14.563", "Si 11.526 6.686 16.920", "Si 13.443 7.800 17.706", "Si 3.833 4.464 1.196", "Si 5.750 5.571 1.989", "Si 5.754 5.574 4.345", "Si 7.680 6.685 5.129", "Si 7.680 6.685 7.486", "Si 9.602 7.795 8.276", "Si 9.603 7.796 10.632", "Si 11.526 8.906 11.419", "Si 11.526 8.906 13.776", "Si 13.450 10.017 14.563", "Si 13.449 10.016 16.920", "Si 15.373 11.127 17.716", "Si 5.784 1.149 1.206", "Si 7.680 2.243 2.014", "Si 7.680 2.243 4.365", "Si 9.605 3.355 5.137", "Si 9.603 3.354 7.492", "Si 11.526 4.464 8.275", "Si 11.526 4.464 10.627", "Si 13.448 5.574 11.415", "Si 13.445 5.572 13.769", "Si 15.373 6.685 14.535", "Si 15.373 6.685 16.878", "Si 17.303 7.800 17.706", "Si 7.680 4.433 1.206", "Si 9.610 5.571 1.989", "Si 9.605 5.574 4.345", "Si 11.526 6.682 5.137", "Si 11.526 6.685 7.492", "Si 13.450 7.795 8.276", "Si 13.450 7.796 10.632", "Si 15.373 8.908 11.415", "Si 15.373 8.911 13.769", "Si 17.296 10.017 14.563", "Si 17.297 10.016 16.920", "Si 19.220 11.119 17.706", "He 3.833 0.023 19.277"]}}, "guest_on_a_face_r2SCAN": {"face": "upper", "height_over_the_host's_outermost_atom_ang": 5.43, "neighbours_ang": "none within 4.4", "bader_charge_e": 0.0, "ionisation_energy_of_the_highest_filled_level_which_may_be_a_surface_state_eV": 4.96, "starts_on_the_coarser_mesh": [{"start": "one of the search's", "ended": "as the one given"}, {"start": "a shake of the best", "energy_eV": 0.0}], "structure": {"cell_ang": [[7.693, 0.0, 0.0], [3.847, 6.663, 0.0], [0.0, 0.0, 35.2]], "atoms_ang": ["Si 1.923 0.018 6.738", "Si 3.846 1.144 6.250", "Si 3.846 2.283 9.803", "Si 5.770 3.316 10.651", "Si 5.770 3.331 12.933", "Si 7.693 4.442 13.718", "Si 7.693 4.442 16.074", "Si 9.617 5.552 16.859", "Si 9.617 5.567 19.141", "Si 11.540 6.601 19.988", "Si 11.540 7.746 23.541", "Si 13.463 8.870 23.051", "Si 3.846 3.114 7.569", "Si 5.770 4.503 7.520", "Si 5.770 5.480 9.739", "Si 7.693 6.653 10.478", "Si 7.693 6.663 12.933", "Si 9.617 7.773 13.718", "Si 9.617 7.773 16.074", "Si 11.540 8.883 16.859", "Si 11.540 8.894 19.314", "Si 13.464 10.065 20.056", "Si 13.464 11.048 22.274", "Si 15.387 12.437 22.224", "Si 5.770 0.018 6.738", "Si 7.693 1.144 6.250", "Si 7.693 2.283 9.803", "Si 9.616 3.316 10.651", "Si 9.617 3.331 12.933", "Si 11.540 4.442 13.718", "Si 11.540 4.442 16.074", "Si 13.463 5.552 16.859", "Si 13.463 5.567 19.141", "Si 15.387 6.601 19.988", "Si 15.387 7.746 23.541", "Si 17.310 8.870 23.052", "Si 7.693 3.114 7.569", "Si 9.616 4.503 7.520", "Si 9.616 5.480 9.739", "Si 11.540 6.653 10.478", "Si 11.540 6.663 12.933", "Si 13.463 7.773 13.718", "Si 13.463 7.773 16.074", "Si 15.387 8.883 16.859", "Si 15.387 8.894 19.314", "Si 17.310 10.065 20.056", "Si 17.310 11.047 22.274", "Si 19.234 12.437 22.223", "He 2.694 -2.608 28.971"]}}, "clean_slab_r2SCAN": {"ionisation_energy_of_the_highest_filled_level_which_may_be_a_surface_state_eV": 4.97, "largest_move_from_the_crystal's_sites_ang": 1.62, "gain_over_the_plane's_own_cell_by_reconstructing_J_per_m2": 0.12}, "rigid_opening_with_guests_r2SCAN": {"columns": ["opening_ang", "energy_J_per_m2", "traction_GPa", "gap_eV", "largest_moment_muB"], "rows": ["0 | 0.0 | 0.0 | 0.83 | –", "0.25 | 0.237 | 16.2 | 0.81 | –", "0.45 | 0.612 | 20.5 | 0.76 | –", "0.61 | 0.949 | 21.3 | 0.67 | –", "0.65 | 1.034 | 21.2 | 0.64 | –", "0.9 | 1.549 | 19.8 | 0.45 | –", "1.4 | 2.397 | 12.4 | 0.19 | 0.13", "2.2 | 2.877 | 2.36 | 0.46 | 0.24", "apart | 3.006 | – | 0.6 | 0.26"]}, "rigid_opening_clean_r2SCAN": {"columns": ["opening_ang", "energy_J_per_m2", "traction_GPa", "gap_eV", "largest_moment_muB"], "rows": ["0 | 0.0 | 0.01 | 0.81 | –", "0.25 | 0.252 | 17.1 | 0.78 | –", "0.45 | 0.648 | 21.6 | 0.74 | –", "0.6 | 0.979 | 22.2 | 0.7 | –", "0.65 | 1.09 | 22.2 | 0.68 | –", "0.9 | 1.627 | 20.5 | 0.51 | –", "1.4 | 2.517 | 13.9 | 0.2 | 0.09", "2.2 | 3.052 | 2.63 | 0.53 | 0.24", "apart | 3.193 | – | 0.68 | 0.26"]}, "notes_on_the_results": {"doubts": ["The clean slab's relaxation reaches its held middle, whose bonds changed by up to 4.2% and whose forces reach 0.6 eV/Å. So a thicker slab may give a lower work.", "The guest has left the face and is nearly free. The forces there are under the relaxation's tolerance, so its height means little."]}, "run_times": ["r²SCAN relaxation of the crystal, in VASP (2 atoms): 70 s on 16 vCPUs (AMD EPYC).", "a search of cuts and their faces on the learned potential PET-MAD (12 atoms): 92 s on 16 vCPUs (AMD EPYC).", "r²SCAN relaxation of a slab, in VASP, 2 runs (12 atoms): 86 to 318 s each on 16 vCPUs (AMD EPYC).", "r²SCAN relaxation of a slab, from a shake, in VASP (12 atoms): 446 s on 16 vCPUs (AMD EPYC).", "a search of faces in a wider cell on the learned potential PET-MAD (48 atoms): 636 s on 16 vCPUs (AMD EPYC).", "r²SCAN relaxation of a slab, in VASP, 3 runs (48 to 49 atoms): 457 to 1,633 s each on 32 vCPUs (AMD EPYC).", "r²SCAN trial of moments, in VASP, 3 runs (48 to 49 atoms): 777 to 855 s each on 32 vCPUs (AMD EPYC).", "r²SCAN relaxation of a slab, from a shake, in VASP, 2 runs (48 to 49 atoms): 544 to 755 s each on 32 vCPUs (AMD EPYC).", "a search of a guest's sites on the learned potential PET-MAD (48 atoms): 295 s on 16 vCPUs (AMD EPYC).", "r²SCAN single point of the closed cell, in VASP, 5 runs (48 to 49 atoms): 73 to 289 s each on 32 vCPUs (AMD EPYC).", "r²SCAN single point of a slab, in VASP, 6 runs (48 to 49 atoms): 183 to 2,318 s each on 32 vCPUs (AMD EPYC, Intel Xeon).", "r²SCAN single point of a partly opened cut, in VASP, 14 runs (48 to 49 atoms): 276 to 1,161 s each on 32 vCPUs (AMD EPYC, Intel Xeon).", "PBEsol relaxation of the crystal, in VASP (2 atoms): 32 s on 16 vCPUs (AMD EPYC).", "PBEsol single point of the closed cell, in VASP, 2 runs (48 to 49 atoms): 154 to 170 s each on 32 vCPUs (AMD EPYC).", "PBEsol single point of a slab, in VASP, 4 runs (48 to 49 atoms): 252 to 832 s each on 32 vCPUs (AMD EPYC).", "PBEsol single point of a partly opened cut, in VASP, 2 runs (48 to 49 atoms): 102 to 192 s each on 32 vCPUs (AMD EPYC).", "r²SCAN+rVV10 single point of the closed cell, in VASP, 2 runs (48 to 49 atoms): 170 to 223 s each on 32 vCPUs (AMD EPYC).", "r²SCAN+rVV10 single point of a slab, in VASP, 4 runs (48 to 49 atoms): 531 to 1,328 s each on 32 vCPUs (AMD EPYC).", "r²SCAN+rVV10 single point of a partly opened cut, in VASP, 2 runs (48 to 49 atoms): 320 to 390 s each on 32 vCPUs (AMD EPYC).", "HSE06 single point of the closed cell, in VASP, 2 runs (48 to 49 atoms): 252 to 473 s each on 32 vCPUs (AMD EPYC).", "HSE06 single point of a slab, in VASP, 2 runs (48 to 49 atoms): 743 to 1,584 s each on 32 vCPUs (AMD EPYC).", "a search of a guest's sites in the crystal on the learned potential PET-MAD (48 atoms): 87 s on 16 vCPUs (Intel Xeon).", "r²SCAN relaxation of the crystal with its guest, in VASP (49 atoms): 236 s on 32 vCPUs (AMD EPYC).", "r²SCAN relaxation of the crystal with its guest, from a shake, in VASP (49 atoms): 753 s on 32 vCPUs (Intel Xeon)."]}